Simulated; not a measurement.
{"formula": "LaCu9Zn3", "space_group": "C2/m", "property": "plasma frequency and Fermi velocity", "method": {"name": "r²SCAN", "program": "The DFT code and BoltzTraP2 26.3.1", "known_error": "In our tests on 28 metals, its plasma frequencies missed the measured ones by 13% in the median and were mostly too high, most of all in the magnets Fe and FeSn, at 1.7 and 2.6 times the measured."}, "notes": ["BoltzTraP2 interpolated the bands from 7251 irreducible k-points. The sums over the Fermi surface are at 300 K, without spin–orbit coupling. The plasma frequency is Drude's, unscreened. All electrons are taken to have one mean free path λ, which isn't calculated. Correlations that make electrons heavier are left out."], "values": {"plasma_frequency_eV": 4.68, "rms_fermi_velocity_1e5_m_per_s": 5.12, "resistivity_times_mean_free_path_1e-16_ohm_m2": 12.6, "lowest_plasma_frequency_eV": 3.94, "highest_plasma_frequency_eV": 5.22, "resistivity_times_mean_free_path_along_best_axis_1e-16_ohm_m2": 10.4, "resistivity_times_mean_free_path_along_worst_axis_1e-16_ohm_m2": 17.3}, "structure": {"cell": {"a": 4.836, "b": 12.362, "c": 6.493, "beta": 111.09}, "sites": [["La", "2a", 0, 0, 0], ["Cu", "2c", 0, 0, 0.5], ["Cu", "8j", 0.1162, 0.3831, 0.2352], ["Cu", "8j", 0.1706, 0.1782, 0.3608], ["Zn", "2d", 0, 0.5, 0.5], ["Zn", "4e", 0.25, 0.25, 0]], "relaxed_in": "r²SCAN", "starting_structure": "a guess, made by putting other elements into a known structure and scaling its cell"}, "ground_state": {"method": "r²SCAN", "program": "dft", "energy_above_hull_meV_per_atom": 52, "magnetic_order": "none"}, "notes_on_the_results": {"notes": ["The plasma frequency is 5.22 eV at 5° from the normal to the ab plane, 4.80 along b and 3.94 at 5° from a, with a root mean square of 4.68. On their own k-mesh, these sums have 0.45 states per eV and atom at the Fermi level.", "The resistivity times λ is 10.4 × 10⁻¹⁶ Ω m² at 4° from the normal to the ab plane, 11.9 along b and 17.3 at 4° from a, with a harmonic mean of 12.6."]}, "run_times": {"this_property": ["r²SCAN single point with band energies, 22 runs (13 atoms, 288 k-points): from 20 s (bands at 456 k-points) to 51 s (bands at 632 k-points) on 16 vCPUs, summing to 12 min.", "BoltzTraP2, band interpolation and Boltzmann transport, 4 runs (13 atoms, 6 bands): from 5 s (138 irreducible k-points) to 30 s (2,529 irreducible k-points) on 4 vCPUs (Intel Xeon), summing to 50 s.", "BoltzTraP2, band interpolation and Boltzmann transport (13 atoms, 6 bands, 7,251 irreducible k-points): 2.5 min on 32 vCPUs (AMD EPYC).", "Together these used 4.6 vCPU-hours."]}}